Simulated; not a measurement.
{"subject": "Diffusion of Au's own atoms along the Σ9 (221)[1-10] symmetric tilt boundary of Au (fcc)", "series": ["Solutes and the host's own atoms diffusing along the Σ9 (221)[1-10] symmetric tilt boundary of Au (fcc), in which the moving element changes", "Diffusion of the host's own atoms along grain boundaries of Au (fcc), in which the boundary changes", "Diffusion of the host's own atoms along the Σ9 (221)[1-10] symmetric tilt boundary of metals, in which the host changes"], "method": "Plane-wave PAW r²SCAN, at a cutoff of 420 eV, with no spin–orbit coupling, zero-point energy, tunnelling or entropy. The periodic cell has 114 sites and one defect, 8.7 Å from its images. Its size is fixed, as are the atoms at its second boundary, 13.4 Å away. The perfect crystal's cell has 108 sites, and meshes that are about as dense. A learned potential proposed the defect's forms and the hops between them, some of several atoms at once, within about 4.5 Å of the boundary. An optimiser of ours then relaxed on r²SCAN's forces the forms that might be lowest, and the forms and saddles of the lowest routes, aiming at 0.03 eV/Å, on 5 k-points and with a Gaussian smearing of 0.25 eV. Those runs had no spin. Each relaxed hop was traced from end to end, in steps that move no atom by more than about 1 Å, so a short one may have no points but its ends and its top. No frequencies were calculated. Each energy is a single point on 28 k-points, with a search for lower electronic states, extrapolated from a smearing of 0.15 eV. There the program solves a few k-points and interpolates to the rest, and the search's trials take a coarser mesh. The other methods are such single points on r²SCAN's deciding structures, on 28 k-points, scaled to their own volume of Au: PBEsol (330 eV, lengths × 0.9893) and RPBE (330 eV, lengths × 1.0183). Lengths, charges and moments are r²SCAN's. A route is a chain of hops that carries the defect on without end, at least partly along the named direction, and its migration barrier is its highest point over that defect's lowest form. An activation energy adds the cost of forming that defect, with the host's atoms taken from or given to the perfect crystal.", "known_errors": "In random cases without a gap, a second search, twice as hard and on another potential, changed the easiest direction's value by 0.03 eV on average (2% of the mean value), and by over 0.1 eV in 4 of 32, and the other direction's by 0.02 eV on average (1% of the mean value), and by over 0.1 eV in 3 of 32. In tests, mostly of metals' grain boundaries, a new search in a cell of about twice the area changed the easiest direction's value by 0.15 eV on average (8% of the mean value), and by over 0.1 eV in 7 of 12, and the other direction's by 0.13 eV on average (6% of the mean value), and by over 0.1 eV in 3 of 11. One ordered boundary or interface at 0 K isn't a real one, which is more disordered and has many routes.", "lab_check": "This sort missed its lab check, of activation energies in metals. Differences between guests in one metal were off by 0.41 eV, or 148% of their measured size. Differences between metals' self-diffusion were off by 0.50 eV, or 54% of their measured size. Most guests' measurements are of the triple product, which includes segregation, and were compared with the route's top over the guest in the perfect crystal. The median of three of our higher-energy boundaries stood for a polycrystal. Each was taken in its easiest direction, though a real polycrystal needs the harder ones too.", "clean_boundary": {"method": "r²SCAN", "crystal": "fcc", "sigma": 9, "disorientation_deg": 38.94, "energy_J_m2": 0.301, "excess_volume_A": 0.35, "work_of_separation_J_m2": 1.64, "roomiest_hole_radius_A": 2.25, "roomiest_hole_radius_in_the_bulk_A": 2.06, "repeat_in_coincidence_cells": 1, "found_by": "A search of 3,316 trials on interatomic potentials, ranked by the learned PET-MAD, varied the grains' slide, the boundary's number of atoms and its repeat, at the crystal's composition. r²SCAN relaxed the lowest candidates, and this is the lowest of those that ended soundly, or the simplest that ties with it."}, "doubts": ["Some of these results are doubtful; see the notes after them."], "in_the_perfect_crystal": [{"defect": "the Au vacancy", "searched": {"PET-MAD": {"starts": 5, "forms": 1, "paths": 1}, "r²SCAN": {"forms": 1, "paths": 1}}, "forms": [{"form": "A", "emptiest_Au_site_before_it_was_emptied": {"neighbours_A": {"Au": [2.92, 2.92, 2.92, 2.92, 2.92, 2.92, 2.92, 2.92, 2.92, 2.92, 2.92, 2.92]}, "next_atom_beyond_those_A": 4.12, "Voronoi_volume_A3": 17.5}, "nearest_atom_to_that_site_now_A": 2.85, "over_the_lowest_form_eV": {"r²SCAN": 0.0}}], "formation_energy_eV": {"r²SCAN": 0.43, "PBEsol": 0.62, "RPBE": 0.3}, "main_hops": [{"hop": 1, "between_forms": ["A", "A"], "atoms_that_move_A": [["Au", 2.79]], "Au_at_the_top": {"neighbours_A": {"Au": [2.68, 2.68, 2.68, 2.68, 3.12, 3.12, 3.12, 3.13]}, "next_atom_beyond_those_A": 3.8, "Voronoi_volume_A3": 21.7, "Bader_charge_e": -0.0}, "top_over_its_two_ends_eV": {"r²SCAN": [0.51, 0.51]}, "top_over_the_lowest_form_eV": {"r²SCAN": 0.51}}], "lowest_route_in_any_direction": {"hops_in_a_repeat": 1, "repeat_A": 2.91, "highest_hop": 1, "migration_barrier_eV": {"r²SCAN": 0.51, "PBEsol": 0.67, "RPBE": 0.46}}}, {"defect": "the Au interstitial", "searched": {"PET-MAD": {"starts": 36, "forms": 2, "paths": 119}, "r²SCAN": {"forms": 1, "paths": 1, "further_tops_looked_at": 4}}, "forms": [{"form": "A", "Au_atom_farthest_off_a_site": {"neighbours_A": {"Au": [2.51, 2.61, 2.61, 2.61, 2.61, 2.82, 3.06, 3.08, 3.09, 3.1]}, "next_atom_beyond_those_A": 4.07, "Voronoi_volume_A3": 16.1, "from_the_nearest_Au_site_A": 1.3, "Bader_charge_e": -0.06}, "host_atoms_well_off_their_sites": 2, "over_the_lowest_form_eV": {"r²SCAN": 0.0}}], "formation_energy_eV": {"r²SCAN": 3.18, "PBEsol": 3.86, "RPBE": 2.76}, "main_hops": [{"hop": 1, "between_forms": ["A", "A"], "atoms_that_move_A": [["Au", 1.21], ["Au", 0.97], ["Au", 0.96]], "Au_at_the_top": {"neighbours_A": {"Au": [2.54, 2.56, 2.59, 2.6, 2.63, 2.67]}, "next_atom_beyond_those_A": 3.13, "Voronoi_volume_A3": 16.3, "Bader_charge_e": -0.05}, "top_over_its_two_ends_eV": {"r²SCAN": [0.01, 0.01]}, "top_over_the_lowest_form_eV": {"r²SCAN": 0.01}}], "lowest_route_in_any_direction": {"hops_in_a_repeat": 2, "repeat_A": 4.12, "highest_hop": 1, "migration_barrier_eV": {"r²SCAN": 0.01, "PBEsol": 0.03, "RPBE": 0.02}}}], "at_the_boundary": [{"defect": "the Au vacancy", "searched": {"PET-MAD": {"starts": 30, "forms": 7, "paths": 29}, "r²SCAN": {"forms": 7, "paths": 3, "further_tops_looked_at": 2}}, "forms": [{"form": "A", "emptiest_Au_site_before_it_was_emptied": {"height_A": 3.98, "neighbours_A": {"Au": [2.88, 2.89, 2.89, 2.89, 2.92, 2.92, 2.92, 2.92, 2.94, 2.94, 3.0, 3.0]}, "next_atom_beyond_those_A": 4.1, "Voronoi_volume_A3": 17.7}, "nearest_atom_to_that_site_now_A": 2.71, "over_the_lowest_form_eV": {"r²SCAN": 0.0}}, {"form": "B", "emptiest_Au_site_before_it_was_emptied": {"height_A": 1.27, "neighbours_A": {"Au": [2.75, 2.86, 2.86, 2.88, 2.9, 2.9, 2.92, 2.92, 2.93, 2.93]}, "next_atom_beyond_those_A": 3.64, "Voronoi_volume_A3": 19.1}, "nearest_atom_to_that_site_now_A": 2.59, "over_the_lowest_form_eV": {"r²SCAN": 0.13}}, {"form": "C", "emptiest_Au_site_before_it_was_emptied": {"height_A": 4.6, "neighbours_A": {"Au": [2.89, 2.89, 2.9, 2.9, 2.92, 2.92, 2.92, 2.92, 2.93, 2.94, 2.95, 2.95]}, "next_atom_beyond_those_A": 4.07, "Voronoi_volume_A3": 17.6}, "nearest_atom_to_that_site_now_A": 2.83, "over_the_lowest_form_eV": {"r²SCAN": 0.13}}, {"form": "D", "emptiest_Au_site_before_it_was_emptied": {"height_A": 2.5, "neighbours_A": {"Au": [2.85, 2.85, 2.86, 2.86, 2.92, 2.92, 2.92, 2.92, 2.96, 2.96, 3.0]}, "next_atom_beyond_those_A": 4.07, "Voronoi_volume_A3": 18.6}, "nearest_atom_to_that_site_now_A": 2.8, "over_the_lowest_form_eV": {"r²SCAN": 0.2}}, {"form": "E", "emptiest_Au_site_before_it_was_emptied": {"height_A": 0.62, "neighbours_A": {"Au": [2.75, 2.84, 2.86, 2.86, 2.86, 2.86, 2.87, 2.87, 2.92, 2.92]}, "next_atom_beyond_those_A": 4.01, "Voronoi_volume_A3": 18.3}, "nearest_atom_to_that_site_now_A": 2.38, "over_the_lowest_form_eV": {"r²SCAN": 0.27}}, {"form": "F", "emptiest_Au_site_before_it_was_emptied": {"height_A": 1.82, "neighbours_A": {"Au": [2.85, 2.85, 2.87, 2.87, 2.9, 2.9, 2.92, 2.92, 2.94, 3.0, 3.0]}, "next_atom_beyond_those_A": 3.64, "Voronoi_volume_A3": 18.5}, "nearest_atom_to_that_site_now_A": 2.75, "over_the_lowest_form_eV": {"r²SCAN": 0.3}}], "formation_energy_eV": {"r²SCAN": 0.37, "PBEsol": 0.55, "RPBE": 0.23}, "main_hops": [{"hop": 1, "between_forms": ["B", "E"], "atoms_that_move_A": [["Au", 2.22]], "Au_at_the_top": {"height_A": 0.88, "neighbours_A": {"Au": [2.85, 2.85, 2.9, 2.91, 2.92, 2.92, 3.0, 3.25, 3.25, 3.52]}, "next_atom_beyond_those_A": 3.58, "Voronoi_volume_A3": 21.8, "Bader_charge_e": 0.02}, "top": "Its higher end, as no barrier was found between the two.", "top_over_its_two_ends_eV": {"r²SCAN": [0.15, 0.01]}, "top_over_the_lowest_form_eV": {"r²SCAN": 0.28}}, {"hop": 2, "between_forms": ["B", "B"], "atoms_that_move_A": [["Au", 2.79]], "Au_at_the_top": {"height_A": 1.17, "neighbours_A": {"Au": [2.7, 2.72, 2.72, 2.77, 2.79, 3.05, 3.09]}, "next_atom_beyond_those_A": 3.63, "Voronoi_volume_A3": 22.3, "Bader_charge_e": -0.02}, "top_over_its_two_ends_eV": {"r²SCAN": [0.17, 0.17]}, "top_over_the_lowest_form_eV": {"r²SCAN": 0.3}}, {"hop": 3, "between_forms": ["B", "E"], "atoms_that_move_A": [["Au", 2.61]], "Au_at_the_top": {"height_A": 0.39, "neighbours_A": {"Au": [2.7, 2.77, 2.78, 2.83, 2.89, 2.99, 3.14]}, "next_atom_beyond_those_A": 3.57, "Voronoi_volume_A3": 21.8, "Bader_charge_e": 0.0}, "top_over_its_two_ends_eV": {"r²SCAN": [0.34, 0.19]}, "top_over_the_lowest_form_eV": {"r²SCAN": 0.47}}], "lowest_route_along_[1-10]": {"hops_in_a_repeat": 1, "repeat_A": {"[1-10]": 2.92, "[11-4]": 0.0}, "highest_hop": 2, "migration_barrier_eV": {"r²SCAN": 0.3, "PBEsol": 0.3, "RPBE": 0.28}}, "lowest_route_along_[11-4]": {"hops_in_a_repeat": 4, "repeat_A": {"[1-10]": 2.92, "[11-4]": 8.75}, "highest_hop": 3, "migration_barrier_eV": {"r²SCAN": 0.47, "PBEsol": 0.44, "RPBE": 0.5}}}, {"defect": "the Au interstitial", "searched": {"PET-MAD": {"starts": 71, "forms": 5, "paths": 127}, "r²SCAN": {"forms": 3, "paths": 3, "further_tops_looked_at": 11}}, "forms": [{"form": "A", "Au_atom_farthest_off_a_site": {"height_A": 0.62, "neighbours_A": {"Au": [2.61, 2.68, 2.68, 2.71, 2.71, 2.71, 2.79, 2.79]}, "next_atom_beyond_those_A": 3.53, "Voronoi_volume_A3": 16.9, "from_the_nearest_Au_site_A": 2.04, "Bader_charge_e": -0.05}, "host_atoms_well_off_their_sites": 1, "over_the_lowest_form_eV": {"r²SCAN": 0.0}}, {"form": "B", "Au_atom_farthest_off_a_site": {"height_A": 1.72, "neighbours_A": {"Au": [2.71, 2.73, 2.73, 2.77, 2.79, 2.79, 2.96, 3.05, 3.17, 3.3, 3.3]}, "next_atom_beyond_those_A": 3.95, "Voronoi_volume_A3": 18.3, "from_the_nearest_Au_site_A": 1.6, "Bader_charge_e": -0.0}, "host_atoms_well_off_their_sites": 4, "over_the_lowest_form_eV": {"r²SCAN": 0.3}}, {"form": "C", "Au_atom_farthest_off_a_site": {"height_A": 0.91, "neighbours_A": {"Au": [2.66, 2.68, 2.68, 2.74, 2.81, 2.81, 2.84, 2.85, 3.1, 3.24]}, "next_atom_beyond_those_A": 3.84, "Voronoi_volume_A3": 17.7, "from_the_nearest_Au_site_A": 1.67, "Bader_charge_e": -0.02}, "host_atoms_well_off_their_sites": 3, "over_the_lowest_form_eV": {"r²SCAN": 0.38}}], "formation_energy_eV": {"r²SCAN": 0.77, "PBEsol": 0.91, "RPBE": 0.7}, "main_hops": [{"hop": 1, "between_forms": ["A", "B"], "atoms_that_move_A": [["Au", 1.62], ["Au", 1.38], ["Au", 1.33], ["Au", 1.13]], "Au_at_the_top": {"height_A": 1.68, "neighbours_A": {"Au": [2.7, 2.72, 2.73, 2.73, 2.78, 2.84, 2.9, 2.96]}, "next_atom_beyond_those_A": 3.29, "Voronoi_volume_A3": 18.3, "Bader_charge_e": -0.01}, "top_over_its_two_ends_eV": {"r²SCAN": [0.32, 0.02]}, "top_over_the_lowest_form_eV": {"r²SCAN": 0.32}}, {"hop": 2, "between_forms": ["A", "A"], "atoms_that_move_A": [["Au", 2.5], ["Au", 2.35]], "Au_at_the_top": {"height_A": 0.54, "neighbours_A": {"Au": [2.6, 2.61, 2.74, 2.79, 2.8, 2.81, 2.82]}, "next_atom_beyond_those_A": 3.18, "Voronoi_volume_A3": 18.2, "Bader_charge_e": -0.02}, "top_over_its_two_ends_eV": {"r²SCAN": [0.37, 0.37]}, "top_over_the_lowest_form_eV": {"r²SCAN": 0.37}}], "lowest_route_along_[1-10]": {"hops_in_a_repeat": 2, "repeat_A": {"[1-10]": 5.83, "[11-4]": 0.0}, "highest_hop": 1, "migration_barrier_eV": {"r²SCAN": 0.32, "PBEsol": 0.43, "RPBE": 0.31}}, "lowest_route_along_[11-4]": {"hops_in_a_repeat": 2, "repeat_A": {"[1-10]": 2.92, "[11-4]": 8.75}, "highest_hop": 2, "migration_barrier_eV": {"r²SCAN": 0.37, "PBEsol": 0.45, "RPBE": 0.34}}}], "result": {"in the perfect crystal": {"carried_in_r²SCAN_by": "the Au vacancy", "activation_energy_eV": {"r²SCAN": 0.94, "PBEsol": 1.29, "RPBE": 0.76}}, "along [1-10]": {"carried_in_r²SCAN_by": "the Au vacancy", "activation_energy_eV": {"r²SCAN": 0.67, "PBEsol": 0.85, "RPBE": 0.51}}, "along [11-4]": {"carried_in_r²SCAN_by": "the Au vacancy", "activation_energy_eV": {"r²SCAN": 0.84, "PBEsol": 0.99, "RPBE": 0.73}}, "easiest_direction_less_the_perfect_crystal_eV": {"r²SCAN": -0.27, "PBEsol": -0.43, "RPBE": -0.26}, "agreement": "The methods agree on the sign. In r²SCAN, PBEsol and RPBE the activation energy is lower along the boundary. They span 0.17 eV, or 40% of the largest.", "log10_rates": {"about": "The common logarithm of (kT/h) exp(−E/kT), per second, with that activation energy as E. The prefactor is assumed, and entropies and correlation are left out, so it may be off by a few powers of ten.", "at_100_C": {"easiest direction": {"r²SCAN": 3.8, "PBEsol": 1.4, "RPBE": 6.0, "spread": 4.6}, "perfect crystal": {"r²SCAN": 0.2, "PBEsol": -4.5, "RPBE": 2.6, "spread": 7.1}}, "at_400_C": {"easiest direction": {"r²SCAN": 8.1, "PBEsol": 6.8, "RPBE": 9.3, "spread": 2.5}, "perfect crystal": {"r²SCAN": 6.1, "PBEsol": 3.5, "RPBE": 7.5, "spread": 4.0}}}}, "structures": {"of": "the Au vacancy, at the boundary, relaxed in r²SCAN", "cell_A": [[8.7493, 0.0, 0.0], [0.0, 8.7493, 0.0], [0.0, 0.0, 26.8131]], "boundary_at_z_A": 13.41, "symbols": "Au Au Au Au Au Au Au Au Au Au Au Au Au Au Au Au Au Au Au Au Au Au Au Au Au Au Au Au Au Au Au Au Au Au Au Au Au Au Au Au Au Au Au Au Au Au Au Au Au Au Au Au Au Au Au Au Au Au Au Au Au Au Au Au Au Au Au Au Au Au Au Au Au Au Au Au Au Au Au Au Au Au Au Au Au Au Au Au Au Au Au Au Au Au Au Au Au Au Au Au Au Au Au Au Au Au Au Au Au Au Au Au Au", "lowest_form_A": [[2.19, 2.27, 0.62], [0.73, 4.65, 1.27], [2.19, 7.1, 1.82], [0.73, 2.72, 25.0], [2.19, 0.27, 25.54], [0.73, 6.65, 26.2], [5.1, 2.27, 0.62], [3.65, 4.65, 1.27], [5.1, 7.1, 1.82], [3.65, 2.72, 25.0], [5.1, 0.27, 25.54], [3.65, 6.65, 26.2], [8.02, 2.27, 0.62], [6.56, 4.65, 1.27], [8.02, 7.1, 1.82], [6.56, 2.72, 25.0], [8.02, 0.27, 25.54], [6.56, 6.65, 26.2], [0.73, 0.7, 2.52], [2.18, 3.14, 3.33], [0.73, 5.61, 3.99], [2.18, 8.02, 4.62], [0.73, 1.67, 5.35], [2.18, 4.15, 6.04], [0.73, 6.58, 6.79], [2.15, 0.22, 7.41], [0.72, 2.7, 8.07], [2.15, 5.15, 8.81], [2.17, 1.22, 10.05], [0.72, 3.69, 10.88], [2.17, 6.04, 11.54], [0.72, 8.44, 11.97], [2.17, 2.1, 12.76], [0.72, 6.52, 13.97], [2.18, 4.12, 14.63], [0.72, 1.68, 15.21], [2.18, 8.07, 15.88], [0.72, 5.63, 16.68], [2.18, 3.16, 17.36], [0.72, 0.74, 17.99], [2.18, 7.08, 18.72], [0.73, 4.63, 19.41], [2.19, 2.2, 20.09], [0.73, 8.52, 20.77], [2.19, 6.06, 21.47], [0.73, 3.66, 22.2], [2.19, 1.24, 22.83], [0.73, 7.52, 23.48], [2.19, 5.07, 24.3], [3.64, 0.7, 2.51], [5.1, 3.15, 3.32], [3.64, 5.61, 3.99], [5.1, 8.02, 4.61], [3.65, 1.68, 5.34], [5.1, 4.14, 6.04], [3.63, 6.57, 6.72], [5.1, 0.22, 7.38], [3.64, 2.69, 8.06], [5.1, 5.12, 8.8], [3.56, 7.52, 9.41], [5.1, 1.23, 10.06], [3.64, 3.7, 10.88], [5.1, 6.07, 11.55], [3.63, 8.49, 12.1], [5.1, 2.11, 12.77], [3.64, 6.5, 13.99], [5.1, 4.12, 14.64], [3.64, 1.67, 15.2], [5.1, 8.07, 15.89], [3.64, 5.62, 16.7], [5.1, 3.16, 17.36], [3.64, 0.74, 17.99], [5.1, 7.08, 18.72], [3.64, 4.63, 19.42], [5.1, 2.2, 20.09], [3.64, 8.52, 20.77], [5.1, 6.06, 21.47], [3.64, 3.66, 22.2], [5.1, 1.24, 22.83], [3.64, 7.52, 23.48], [5.1, 5.07, 24.3], [6.56, 0.7, 2.51], [8.02, 3.14, 3.33], [6.56, 5.61, 3.99], [8.02, 8.02, 4.62], [6.56, 1.68, 5.34], [8.02, 4.14, 6.04], [6.57, 6.57, 6.72], [8.05, 0.22, 7.41], [6.55, 2.69, 8.06], [8.04, 5.15, 8.81], [6.63, 7.53, 9.42], [8.03, 1.23, 10.05], [6.55, 3.7, 10.89], [8.03, 6.04, 11.54], [6.57, 8.5, 12.1], [8.03, 2.09, 12.76], [6.55, 6.5, 13.99], [8.02, 4.12, 14.63], [6.56, 1.68, 15.2], [8.02, 8.07, 15.88], [6.56, 5.62, 16.7], [8.02, 3.16, 17.36], [6.56, 0.74, 17.99], [8.02, 7.08, 18.72], [6.56, 4.63, 19.42], [8.02, 2.2, 20.09], [6.56, 8.52, 20.77], [8.02, 6.06, 21.47], [6.56, 3.66, 22.2], [8.02, 1.24, 22.83], [6.56, 7.52, 23.48], [8.02, 5.07, 24.3]], "top_of_the_easiest_route_A": [[2.19, 2.27, 0.62], [0.73, 4.65, 1.27], [2.19, 7.1, 1.82], [0.73, 2.72, 25.0], [2.19, 0.27, 25.54], [0.73, 6.65, 26.2], [5.1, 2.27, 0.62], [3.65, 4.65, 1.27], [5.1, 7.1, 1.82], [3.65, 2.72, 25.0], [5.1, 0.27, 25.54], [3.65, 6.65, 26.2], [8.02, 2.27, 0.62], [6.56, 4.65, 1.27], [8.02, 7.1, 1.82], [6.56, 2.72, 25.0], [8.02, 0.27, 25.54], [6.56, 6.65, 26.2], [0.73, 0.69, 2.52], [2.19, 3.13, 3.34], [0.73, 5.6, 3.99], [2.19, 8.0, 4.64], [0.73, 1.65, 5.35], [2.18, 4.13, 6.05], [0.72, 6.55, 6.76], [2.18, 0.18, 7.43], [0.71, 2.67, 8.05], [2.17, 5.1, 8.86], [0.74, 7.49, 9.66], [2.17, 1.23, 10.07], [0.65, 3.56, 10.83], [2.17, 5.66, 11.77], [2.18, 2.23, 12.8], [0.67, 6.76, 13.93], [2.18, 4.34, 14.56], [0.73, 1.83, 15.21], [2.18, 8.2, 15.86], [0.71, 5.75, 16.66], [2.18, 3.3, 17.31], [0.73, 0.85, 17.99], [2.18, 7.17, 18.69], [0.73, 4.71, 19.39], [2.18, 2.28, 20.08], [0.72, 8.58, 20.76], [2.18, 6.11, 21.45], [0.73, 3.7, 22.19], [2.18, 1.27, 22.82], [0.73, 7.54, 23.48], [2.19, 5.08, 24.29], [3.64, 0.69, 2.52], [5.1, 3.13, 3.33], [3.64, 5.6, 3.99], [5.1, 8.01, 4.62], [3.64, 1.65, 5.35], [5.09, 4.13, 6.03], [3.64, 6.55, 6.77], [5.09, 0.2, 7.42], [3.64, 2.67, 8.05], [5.08, 5.1, 8.82], [3.61, 7.49, 9.65], [5.08, 1.14, 10.11], [3.7, 3.57, 10.83], [5.1, 5.97, 11.63], [2.23, 8.34, 12.23], [5.09, 2.04, 12.79], [3.69, 6.73, 13.94], [5.07, 4.24, 14.55], [3.63, 1.83, 15.21], [5.1, 8.21, 15.9], [3.65, 5.75, 16.66], [5.1, 3.27, 17.33], [3.63, 0.85, 17.99], [5.1, 7.17, 18.71], [3.64, 4.71, 19.39], [5.1, 2.27, 20.09], [3.64, 8.58, 20.76], [5.1, 6.11, 21.46], [3.64, 3.7, 22.19], [5.1, 1.27, 22.83], [3.64, 7.54, 23.48], [5.1, 5.08, 24.3], [6.56, 0.69, 2.52], [8.02, 3.13, 3.33], [6.56, 5.6, 3.98], [8.02, 8.01, 4.62], [6.56, 1.65, 5.35], [8.02, 4.13, 6.03], [6.55, 6.54, 6.72], [8.03, 0.2, 7.42], [6.55, 2.67, 8.06], [8.02, 5.1, 8.82], [6.55, 7.47, 9.46], [8.02, 1.14, 10.11], [6.55, 3.58, 10.85], [8.0, 5.96, 11.64], [6.55, 8.46, 12.09], [8.01, 2.04, 12.79], [6.56, 6.61, 14.04], [8.04, 4.24, 14.54], [6.56, 1.83, 15.22], [8.01, 8.21, 15.9], [6.56, 5.71, 16.7], [8.02, 3.27, 17.32], [6.56, 0.84, 18.01], [8.02, 7.17, 18.71], [6.56, 4.7, 19.41], [8.02, 2.27, 20.09], [6.56, 8.58, 20.77], [8.02, 6.11, 21.46], [6.56, 3.69, 22.19], [8.02, 1.27, 22.83], [6.56, 7.54, 23.48], [8.02, 5.08, 24.3]]}, "notes_on_the_results": {"doubts": ["For the Au interstitial, at the boundary: at its highest point along [11-4] the two sides have sheared by 0.4 Å, which one defect couldn't do to a wide boundary, so that barrier may depend on the cell's width."]}, "run_times": ["search for forms and paths on the learned potential PET-MAD, 3 runs (113 to 115 atoms): 28 to 617 s each on 16 vCPUs (AMD EPYC, AMD EPYC 9755, Intel Xeon).", "r²SCAN relaxations of forms, paths and saddles in the DFT code, 22 runs (107 to 115 atoms): 198 to 4,374 s each on 8 vCPUs (AMD EPYC, Intel Xeon).", "search for forms and paths on the learned potential PET-MAD, 13 runs (107 to 115 atoms): 1 to 1,087 s each on 8 vCPUs (AMD EPYC, AMD EPYC 9755, Intel Xeon).", "r²SCAN relaxations of forms, paths and saddles in the DFT code, 3 runs (113 atoms): 22 to 40 s each on one H100.", "r²SCAN single point, with a search for lower electronic states, in the DFT code, 18 runs (107 to 115 atoms): 30 to 43 s each on one H200.", "r²SCAN single point, with a search for lower electronic states, in the DFT code, 2 runs (113 to 114 atoms): 34 to 38 s each on one H100.", "PBEsol stresses of the perfect crystal, for its lattice, in the DFT code (1 atoms): 5 s on 16 vCPUs (AMD EPYC).", "PBEsol single point, with a search for lower electronic states, in the DFT code, 11 runs (107 to 115 atoms): 16 to 23 s each on one H200.", "PBEsol single point, with a search for lower electronic states, in the DFT code (113 atoms): 18 s on one H100.", "RPBE stresses of the perfect crystal, for its lattice, in the DFT code (1 atoms): 8 s on 16 vCPUs (AMD EPYC).", "RPBE single point, with a search for lower electronic states, in the DFT code, 11 runs (107 to 115 atoms): 12 to 25 s each on one H200.", "RPBE single point, with a search for lower electronic states, in the DFT code (113 atoms): 39 s on one H100."]}